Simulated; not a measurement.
{"material": "P-3m1 BaMg₂As₂(0001) on C2/m MnPS₃(001)", "family": "junctions of semiconductors and insulators", "design": {"substrate": "MnPS3", "film": "BaMg2As2", "fit": 1}, "method": "One abrupt interface between two stoichiometric slabs in vacuum, at 0 K, with the film strained to the substrate. Indices are on the axes of each space group's standard setting. Each crystal was relaxed beforehand in r²SCAN+rVV10 in VASP. The learned potential PET-MAD ranked its faces and endings, and with D3 chose the arrangement, and but for magnetic metals and some other magnets set the film's thinning and inner displacements and each slab's far face, which DFT holds as they are. r²SCAN+rVV10 in our DFT code (PAW, 480 eV, dipole correction) relaxed up to 6 Å on each side of the interface, and the same atoms of each slab alone, for up to three pairs of endings. The values are those of the pair with the highest work of separation less the cost of its two cuts, which is the potential's less what the bare slabs gain in DFT. Band edges are those of the unstrained bulk crystals in HSE06, plus any spin–orbit shift from r²SCAN in VASP, lined up by the atoms' potentials in each slab's middle, and followed to the interface along any field there.", "check_against_measurements": {"summary": "The valence offsets were compared with published measurements on 103 pairs, whatever face was measured, and the conduction offsets on 40, many of them derived from measured gaps. They were 0.91 and 0.93 eV off (root mean square). Half of the valence offsets were within 0.38 eV, but 19 missed by over 1 eV, and the worst by 3.9 eV. Sorted afterwards, those with a face that is said to be made neutral by a partly filled plane, or with a warning of a field, did no better than predicting no change, and those with a gap of over 6 eV were about 1.2 eV off. The work and the dipole are unchecked. About a fifth of the library was added after this comparison: most of its magnets, ordered alloys and semimetals, every crystal of over 24 atoms, and those with Pr, Nd or a noble gas.", "properties": {"valence offset": {"bar": "missed, with a mean error in a change of 0.92 eV, against a bar of 0.35 and 1.76 for predicting no change", "least_change_taken_as_resolved": "0.95 eV"}, "conduction offset": {"bar": "missed, with a mean error in a change of 0.70 eV, against a bar of 0.35 and 1.42 for predicting no change", "least_change_taken_as_resolved": "0.95 eV"}}}, "warnings": ["HSE06 can miss a magnet's gap by over 1 eV. It makes those of iron(III)'s and chromium(III)'s oxides too wide, and those of manganese(II)'s compounds too narrow.", "Nothing tests how far the two crystals would react in time, or whether this interface could be grown. Other faces, endings or oxygen contents can give very different values."], "substrate": {"formula": "MnPS3", "space_group": "C2/m", "lattice_lengths_A": [6.027, 10.438, 6.794], "face": "(001)", "cells_in_the_ending": 1, "outer_planes_before_relaxing": "S₃, P at 0.5 Å, Mn₂ at 1.6 Å, P at 2.7 Å", "on_the_relaxed_bare_face": "each element's outermost atom lies at a depth of 0.0 Å for S, 0.5 Å for P and 1.6 Å for Mn", "space_group_note": "The group is that without the spins. The cell was relaxed in a magnetic order of lower symmetry.", "hse06_gap_eV": 2.99, "r2scan_rvv10_gap_without_spin_orbit_coupling_eV": 1.91, "spin_orbit_coupling_included": false, "bare_ionisation_energy_eV": 6.69, "bare_electron_affinity_eV": 3.7}, "film": {"formula": "BaMg2As2", "space_group": "P-3m1", "lattice_lengths_A": [4.468, 4.468, 7.729], "face": "(0001)", "cells_in_the_ending": 1, "outer_planes_before_relaxing": "Mg, As at 0.8 Å, Ba at 2.9 Å", "on_the_relaxed_bare_face": "each element's outermost atom lies at a depth of 0.0 Å for Mg, 0.6 Å for As and 2.7 Å for Ba", "note": "The lattice lengths are the unstrained crystal's, and the bare levels the strained film's.", "hse06_gap_eV": 1.57, "r2scan_rvv10_gap_without_spin_orbit_coupling_eV": 1.4, "spin_orbit_coupling_included": true, "bare_ionisation_energy_eV": 4.4, "bare_electron_affinity_eV": 2.83}, "fit": "7 cells of BaMg₂As₂(0001) on 4 of MnPS₃(001), with [1-540] along [1-10], in 125.8 Å² and 225 atoms; the film is strained by +2.0% and +2.0% in the plane and −1.0% along its normal", "values": {"valence_offset_eV": 2.32, "conduction_offset_eV": 0.9, "work_of_separation_J_per_m2": 0.29, "shortest_distance_across_A": 2.88, "interface_dipole_eV": 0.03, "alignment": "staggered (type II), with the lower conduction edge in MnPS₃ and the higher valence edge in BaMg₂As₂"}, "standard_errors": {}, "definitions": {"valence_offset_eV": "The film's valence edge less the substrate's.", "conduction_offset_eV": "The film's conduction edge less the substrate's.", "work_of_separation_J_per_m2": "The energy to part the interface into two relaxed slabs, with the film still strained.", "shortest_distance_across_A": "The shortest distance between an atom of the substrate and one of the film.", "interface_dipole_eV": "How far joining raises the film's levels against the substrate's, from where a common vacuum level puts them."}, "search": ["the learned potential PET-MAD, with D3's dispersion, relaxed 32 placings, and has a work of separation of 0.48 J/m² for this one", "MnPS₃ ends, before relaxing and in one cell of its face, in S₃, P at 0.5 Å, Mn₂ at 1.6 Å, P at 2.7 Å", "BaMg₂As₂ ends, before relaxing and in one cell of its face, in Mg, As at 0.8 Å, Ba at 2.9 Å", "the potential has no spin, and was given Mg in place of Mn", "in the search, magnetic MnPS₃ kept its bulk's structure throughout"], "other_endings": [], "bonding": "shortest distance across 2.88 Å (Mg–S, the film's atom first); contacts within 1.17 times their covalent radii and 0.7 Å of both atoms' shortest: none", "magnetism": ["bulk MnPS₃ is antiferromagnetic, with 4.4 µB on Mn, which came lowest from 10 collinear starts in VASP's r²SCAN before it was relaxed, though another nearly ties with it; longer and non-collinear orders weren't tried, and the real crystal's may differ", "in our DFT code's spheres, which differ from VASP's, its magnetic atoms nearest the interface have 4.3 µB on Mn, against 4.3 µB on Mn at the bare face; inside the slab they have 4.3 µB on Mn", "MnPS₃'s cells are counted as magnetic ones, and its slab's moments needn't cancel", "with spins started as in the bulk, the joined cell has 0.0 µB, and its parts 0.0"], "moments_of_the_structures_atoms_bohr_magnetons": [0.0, 0.0, -0.0, 0.0, 4.33, -4.33, -0.0, 0.0, 0.0, -0.0, -0.0, 0.0, -0.0, -0.0, 4.33, -4.33, 0.0, -0.0, 0.0, -0.0, -0.0, 0.0, -0.0, -0.0, 4.31, -4.32, -0.0, -0.0, -0.0, 0.0, 0.0, 0.0, -0.0, 0.0, 4.33, -4.33, -0.0, 0.0, 0.0, -0.0, -0.0, 0.0, -0.0, -0.0, 4.33, -4.33, 0.0, 0.0, 0.0, -0.0, 0.0, -0.0, -0.0, -0.0, 4.31, -4.3, 0.0, -0.0, -0.0, -0.0, 0.0, 0.0, -0.0, -0.0, 4.33, -4.33, -0.0, 0.0, 0.0, -0.0, -0.0, 0.0, -0.0, 0.0, 4.33, -4.33, -0.0, 0.0, 0.0, -0.0, -0.0, -0.0, 0.0, -0.0, 4.29, -4.29, -0.0, -0.0, -0.0, -0.0, 0.0, 0.0, -0.0, -0.0, 4.33, -4.33, -0.0, 0.0, 0.0, -0.0, -0.0, 0.0, -0.0, 0.0, 4.33, -4.33, -0.0, 0.0, 0.0, -0.0, 0.0, 0.0, 0.0, -0.0, 4.31, -4.3, -0.0, 0.0, 0.0, -0.0, 0.0, -0.0, 0.0, -0.0, -0.0, 0.0, 0.0, 0.0, 0.0, 0.0, 0.0, 0.0, -0.0, -0.0, 0.0, -0.0, -0.0, 0.0, -0.0, 0.0, 0.0, 0.0, 0.0, 0.0, 0.0, 0.0, 0.0, 0.0, 0.0, 0.0, -0.0, -0.0, 0.0, -0.0, -0.0, -0.0, -0.0, 0.0, 0.0, 0.0, -0.0, 0.0, -0.0, 0.0, -0.0, 0.0, -0.0, 0.0, -0.0, -0.0, 0.0, 0.0, 0.0, 0.0, -0.0, 0.0, -0.0, -0.0, -0.0, -0.0, 0.0, -0.0, 0.0, 0.0, 0.0, -0.0, 0.0, 0.0, 0.0, 0.0, 0.0, 0.0, -0.0, 0.0, 0.0, 0.0, -0.0, -0.0, -0.0, 0.0, -0.0, 0.0, 0.0, 0.0, 0.0, 0.0, 0.0, -0.0, -0.0, -0.0, 0.0, -0.0, 0.0, -0.0, 0.0, -0.0, 0.0, 0.0, 0.0, 0.0, 0.0, 0.0, -0.0, -0.0, -0.0], "structure": {"cell_A": [[6.027, -10.438, 0.0], [12.055, 0.0, 0.0], [0.0, 0.0, 53.76]], "symbols": "S S S P Mn Mn P S S S S S S P Mn Mn P S S S S S S P Mn Mn P S S S S S S P Mn Mn P S S S S S S P Mn Mn P S S S S S S P Mn Mn P S S S S S S P Mn Mn P S S S S S S P Mn Mn P S S S S S S P Mn Mn P S S S S S S P Mn Mn P S S S S S S P Mn Mn P S S S S S S P Mn Mn P S S S Mg As Ba As Mg Mg As Ba As Mg Mg As Ba As Mg Mg As Ba As Mg Mg As Ba As Mg Mg As Ba As Mg Mg As Ba As Mg Mg As Ba As Mg Mg As Ba As Mg Mg As Ba As Mg Mg As Ba As Mg Mg As Ba As Mg Mg As Ba As Mg Mg As Ba As Mg Mg As Ba As Mg Mg As Ba As Mg Mg As Ba As Mg Mg As Ba As Mg Mg As Ba As Mg Mg As Ba As Mg Mg As Ba As Mg", "substrate_atoms": 120, "positions_from_the_learned_potential_A": [[6.05, -1.7, 6.94], [3.03, -3.52, 6.94], [6.12, -5.22, 6.95], [8.08, -5.22, 7.46], [2.05, -1.74, 8.56], [5.07, -3.48, 8.56], [5.06, -0.0, 9.66], [1.0, -0.0, 10.17], [7.1, -3.52, 10.18], [4.09, -1.7, 10.18], [2.01, -1.7, 13.44], [5.02, -3.52, 13.44], [8.11, -5.22, 13.45], [4.04, -5.22, 13.96], [4.04, -1.74, 15.06], [7.05, -3.48, 15.06], [1.02, -0.0, 16.15], [2.98, -0.0, 16.66], [3.06, -3.52, 16.67], [6.07, -1.7, 16.67], [3.99, -1.7, 19.94], [7.01, -3.52, 19.94], [4.07, -5.22, 19.94], [6.03, -5.22, 20.46], [6.03, -1.74, 21.55], [3.01, -3.48, 21.55], [3.01, -0.0, 22.65], [4.97, -0.0, 23.16], [5.05, -3.52, 23.17], [2.03, -1.7, 23.17], [12.07, -1.7, 6.94], [9.06, -3.52, 6.94], [12.15, -5.22, 6.95], [14.11, -5.22, 7.46], [8.08, -1.74, 8.56], [11.09, -3.48, 8.56], [11.09, -0.0, 9.66], [7.02, -0.0, 10.17], [13.13, -3.52, 10.18], [10.11, -1.7, 10.18], [8.03, -1.7, 13.44], [11.05, -3.52, 13.44], [14.14, -5.22, 13.45], [10.07, -5.22, 13.96], [10.07, -1.74, 15.06], [13.08, -3.48, 15.06], [7.05, -0.0, 16.15], [9.01, -0.0, 16.66], [9.09, -3.52, 16.67], [12.1, -1.7, 16.67], [10.02, -1.7, 19.94], [13.03, -3.52, 19.94], [10.1, -5.22, 19.94], [12.06, -5.22, 20.46], [12.05, -1.74, 21.55], [9.04, -3.48, 21.55], [9.04, -0.0, 22.65], [11.0, -0.0, 23.16], [11.08, -3.52, 23.17], [8.06, -1.7, 23.17], [9.06, -6.92, 6.94], [6.05, -8.74, 6.94], [3.11, 0.0, 6.95], [5.07, 0.0, 7.46], [5.07, -6.96, 8.56], [8.08, -8.69, 8.56], [8.08, -5.22, 9.66], [4.01, -5.22, 10.17], [10.11, -8.74, 10.18], [7.1, -6.92, 10.18], [5.02, -6.92, 13.44], [8.03, -8.74, 13.44], [5.1, 0.0, 13.45], [1.03, 0.0, 13.96], [7.05, -6.96, 15.06], [10.07, -8.69, 15.06], [4.04, -5.22, 16.15], [6.0, -5.22, 16.66], [6.07, -8.74, 16.67], [9.09, -6.92, 16.67], [7.01, -6.92, 19.94], [10.02, -8.74, 19.94], [1.06, 0.0, 19.94], [3.02, 0.0, 20.46], [9.04, -6.96, 21.55], [6.03, -8.69, 21.55], [6.02, -5.22, 22.65], [7.99, -5.22, 23.16], [8.06, -8.74, 23.17], [5.05, -6.92, 23.17], [15.09, -6.92, 6.94], [12.07, -8.74, 6.94], [9.14, 0.0, 6.95], [11.1, 0.0, 7.46], [11.09, -6.96, 8.56], [14.11, -8.69, 8.56], [14.1, -5.22, 9.66], [10.04, -5.22, 10.17], [16.14, -8.74, 10.18], [13.13, -6.92, 10.18], [11.05, -6.92, 13.44], [14.06, -8.74, 13.44], [11.12, 0.0, 13.45], [7.06, 0.0, 13.96], [13.08, -6.96, 15.06], [16.09, -8.69, 15.06], [10.06, -5.22, 16.15], [12.03, -5.22, 16.66], [12.1, -8.74, 16.67], [15.12, -6.92, 16.67], [13.03, -6.92, 19.94], [16.05, -8.74, 19.94], [7.08, 0.0, 19.94], [9.04, 0.0, 20.46], [15.07, -6.96, 21.55], [12.05, -8.69, 21.55], [12.05, -5.22, 22.65], [14.01, -5.22, 23.16], [14.09, -8.74, 23.17], [11.08, -6.92, 23.17], [12.67, -3.01, 46.82], [10.95, -5.0, 46.27], [13.53, -5.49, 44.11], [12.67, -3.01, 42.04], [10.95, -5.0, 41.24], [12.67, -3.01, 39.35], [10.95, -5.0, 38.56], [13.53, -5.5, 36.48], [12.67, -3.01, 34.39], [10.95, -5.0, 33.59], [12.67, -3.01, 31.7], [10.95, -5.0, 30.91], [13.53, -5.48, 28.78], [12.66, -2.99, 26.73], [10.93, -4.95, 26.06], [8.37, -4.5, 46.82], [6.64, -6.49, 46.27], [9.23, -6.99, 44.11], [8.37, -4.5, 42.04], [6.64, -6.49, 41.24], [8.37, -4.5, 39.35], [6.65, -6.49, 38.56], [9.23, -6.99, 36.48], [8.37, -4.5, 34.39], [6.64, -6.49, 33.59], [8.37, -4.5, 31.7], [6.65, -6.49, 30.91], [9.23, -6.98, 28.78], [8.36, -4.48, 26.77], [6.62, -6.5, 26.07], [9.23, -0.03, 46.82], [7.5, -2.02, 46.27], [10.09, -2.51, 44.11], [9.23, -0.03, 42.04], [7.51, -2.02, 41.24], [9.23, -0.03, 39.35], [7.51, -2.01, 38.56], [10.09, -2.51, 36.48], [9.23, -0.03, 34.39], [7.51, -2.02, 33.59], [9.23, -0.03, 31.7], [7.51, -2.01, 30.91], [10.09, -2.5, 28.81], [9.22, -0.02, 26.79], [7.53, -1.99, 26.01], [4.92, -1.52, 46.82], [3.2, -3.51, 46.27], [5.78, -4.0, 44.11], [4.92, -1.52, 42.04], [3.2, -3.51, 41.24], [4.92, -1.52, 39.35], [3.2, -3.51, 38.56], [5.78, -4.0, 36.48], [4.92, -1.52, 34.39], [3.2, -3.51, 33.59], [4.92, -1.52, 31.7], [3.2, -3.51, 30.91], [5.78, -4.0, 28.79], [4.93, -1.53, 26.74], [3.2, -3.51, 26.01], [11.81, -7.48, 46.82], [10.09, -9.47, 46.27], [12.67, -9.97, 44.11], [11.81, -7.48, 42.04], [10.09, -9.47, 41.24], [11.81, -7.48, 39.35], [10.09, -9.47, 38.56], [12.67, -9.97, 36.48], [11.81, -7.48, 34.39], [10.09, -9.47, 33.59], [11.81, -7.48, 31.7], [10.09, -9.47, 30.91], [12.67, -9.97, 28.81], [11.82, -7.48, 26.75], [10.14, -9.49, 26.04], [7.5, -8.97, 46.82], [11.81, -0.53, 46.27], [2.34, -1.02, 44.11], [7.51, -8.97, 42.04], [11.81, -0.53, 41.24], [7.51, -8.97, 39.35], [11.81, -0.52, 38.56], [2.34, -1.02, 36.48], [7.51, -8.97, 34.39], [11.81, -0.53, 33.59], [7.51, -8.97, 31.7], [11.81, -0.52, 30.91], [2.34, -1.02, 28.77], [7.49, -8.98, 26.75], [11.76, -0.5, 26.01], [4.06, -5.99, 46.82], [14.39, -7.98, 46.27], [4.92, -8.48, 44.11], [4.06, -5.99, 42.04], [14.39, -7.98, 41.24], [4.06, -5.99, 39.35], [14.4, -7.98, 38.56], [4.92, -8.48, 36.48], [4.06, -5.99, 34.39], [14.39, -7.98, 33.59], [4.06, -5.99, 31.7], [14.4, -7.98, 30.91], [4.91, -8.47, 28.79], [4.04, -5.99, 26.73], [14.37, -8.01, 26.01]], "relaxed_positions_A": [[6.05, -1.7, 6.94], [3.03, -3.52, 6.94], [6.12, -5.22, 6.95], [8.08, -5.22, 7.46], [2.05, -1.74, 8.56], [5.07, -3.48, 8.56], [5.06, 0.0, 9.66], [1.0, 0.0, 10.17], [7.1, -3.52, 10.18], [4.09, -1.7, 10.18], [2.01, -1.7, 13.44], [5.02, -3.52, 13.44], [8.11, -5.22, 13.45], [4.04, -5.22, 13.96], [4.04, -1.74, 15.06], [7.05, -3.48, 15.06], [1.02, 0.0, 16.15], [2.98, 0.0, 16.66], [3.06, -3.52, 16.67], [6.07, -1.7, 16.67], [4.01, -1.72, 19.92], [7.0, -3.51, 19.92], [4.05, -5.22, 19.92], [6.02, -5.22, 20.4], [6.01, -1.75, 21.56], [3.01, -3.48, 21.54], [3.01, 0.02, 22.6], [4.96, 0.05, 23.17], [5.05, -3.53, 23.17], [2.04, -1.68, 23.18], [12.07, -1.7, 6.94], [9.06, -3.52, 6.94], [12.15, -5.22, 6.95], [14.11, -5.22, 7.46], [8.08, -1.74, 8.56], [11.09, -3.48, 8.56], [11.09, 0.0, 9.66], [7.02, 0.0, 10.17], [13.13, -3.52, 10.18], [10.11, -1.7, 10.18], [8.03, -1.7, 13.44], [11.05, -3.52, 13.44], [14.14, -5.22, 13.45], [10.07, -5.22, 13.96], [10.07, -1.74, 15.06], [13.08, -3.48, 15.06], [7.05, 0.0, 16.15], [9.01, 0.0, 16.66], [9.09, -3.52, 16.67], [12.1, -1.7, 16.67], [10.01, -1.7, 20.0], [13.04, -3.5, 19.92], [10.1, -5.21, 19.89], [12.06, -5.21, 20.41], [12.07, -1.75, 21.55], [9.03, -3.51, 21.53], [9.06, 0.0, 22.79], [11.06, -0.01, 23.21], [11.05, -3.55, 23.16], [8.04, -1.73, 23.23], [9.06, -6.92, 6.94], [6.05, -8.74, 6.94], [3.11, 0.0, 6.95], [5.07, 0.0, 7.46], [5.07, -6.96, 8.56], [8.08, -8.69, 8.56], [8.08, -5.22, 9.66], [4.01, -5.22, 10.17], [10.11, -8.74, 10.18], [7.1, -6.92, 10.18], [5.02, -6.92, 13.44], [8.03, -8.74, 13.44], [5.1, 0.0, 13.45], [1.03, 0.0, 13.96], [7.05, -6.96, 15.06], [10.07, -8.69, 15.06], [4.04, -5.22, 16.15], [6.0, -5.22, 16.66], [6.07, -8.74, 16.67], [9.09, -6.92, 16.67], [7.0, -6.91, 19.86], [10.03, -8.75, 19.87], [1.05, -0.02, 19.91], [3.02, -0.01, 20.41], [9.04, -6.96, 21.46], [6.06, -8.68, 21.5], [6.02, -5.23, 22.6], [7.98, -5.25, 23.12], [8.07, -8.71, 23.08], [5.07, -6.94, 23.13], [15.09, -6.92, 6.94], [12.07, -8.74, 6.94], [9.14, 0.0, 6.95], [11.1, 0.0, 7.46], [11.09, -6.96, 8.56], [14.11, -8.69, 8.56], [14.1, -5.22, 9.66], [10.04, -5.22, 10.17], [16.14, -8.74, 10.18], [13.13, -6.92, 10.18], [11.05, -6.92, 13.44], [14.06, -8.74, 13.44], [11.12, 0.0, 13.45], [7.06, 0.0, 13.96], [13.08, -6.96, 15.06], [16.09, -8.69, 15.06], [10.06, -5.22, 16.15], [12.03, -5.22, 16.66], [12.1, -8.74, 16.67], [15.12, -6.92, 16.67], [13.04, -6.92, 19.91], [16.04, -8.75, 19.99], [7.08, 0.0, 20.02], [9.04, -0.0, 20.56], [15.07, -6.94, 21.54], [12.03, -8.67, 21.53], [12.05, -5.22, 22.6], [14.01, -5.23, 23.17], [14.08, -8.71, 23.23], [11.04, -6.91, 23.1], [12.67, -3.0, 46.83], [10.94, -5.0, 46.28], [13.53, -5.49, 44.12], [12.67, -3.01, 42.05], [10.94, -5.0, 41.25], [12.67, -3.0, 39.36], [10.95, -4.99, 38.57], [13.53, -5.49, 36.49], [12.67, -3.01, 34.4], [10.94, -5.0, 33.6], [12.67, -3.0, 31.71], [10.95, -4.99, 30.92], [13.53, -5.49, 28.83], [12.67, -2.99, 26.69], [10.93, -4.97, 26.13], [8.36, -4.5, 46.83], [6.64, -6.49, 46.28], [9.22, -6.98, 44.12], [8.36, -4.5, 42.05], [6.64, -6.49, 41.25], [8.36, -4.49, 39.36], [6.64, -6.48, 38.57], [9.22, -6.98, 36.49], [8.36, -4.5, 34.4], [6.64, -6.49, 33.6], [8.36, -4.49, 31.71], [6.64, -6.48, 30.92], [9.23, -6.98, 28.84], [8.36, -4.48, 26.73], [6.64, -6.49, 26.13], [9.22, -0.02, 46.83], [7.5, -2.01, 46.28], [10.08, -2.51, 44.12], [9.22, -0.02, 42.05], [7.5, -2.01, 41.25], [9.22, -0.02, 39.36], [7.5, -2.01, 38.57], [10.08, -2.51, 36.49], [9.22, -0.02, 34.4], [7.5, -2.01, 33.6], [9.22, -0.02, 31.71], [7.5, -2.01, 30.92], [10.09, -2.49, 28.83], [9.22, -0.02, 26.71], [7.52, -2.0, 26.05], [4.92, -1.51, 46.83], [3.19, -3.5, 46.28], [5.78, -4.0, 44.12], [4.92, -1.51, 42.05], [3.2, -3.5, 41.25], [4.92, -1.51, 39.36], [3.2, -3.5, 38.57], [5.78, -4.0, 36.49], [4.92, -1.51, 34.4], [3.2, -3.5, 33.6], [4.92, -1.51, 31.71], [3.2, -3.5, 30.92], [5.78, -3.99, 28.83], [4.93, -1.53, 26.7], [3.2, -3.5, 26.08], [11.8, -7.48, 46.83], [10.08, -9.47, 46.28], [12.67, -9.96, 44.12], [11.81, -7.48, 42.05], [10.08, -9.47, 41.25], [11.81, -7.48, 39.36], [10.08, -9.47, 38.57], [12.67, -9.96, 36.49], [11.81, -7.48, 34.4], [10.08, -9.47, 33.6], [11.81, -7.48, 31.71], [10.08, -9.47, 30.92], [12.67, -9.97, 28.83], [11.81, -7.47, 26.71], [10.12, -9.48, 26.11], [7.5, -8.97, 46.83], [11.8, -0.52, 46.28], [2.33, -1.02, 44.12], [7.5, -8.97, 42.05], [11.81, -0.52, 41.25], [7.5, -8.97, 39.36], [11.81, -0.52, 38.57], [2.33, -1.02, 36.49], [7.5, -8.97, 34.4], [11.81, -0.52, 33.6], [7.5, -8.97, 31.71], [11.81, -0.52, 30.92], [2.33, -1.02, 28.83], [7.5, -8.98, 26.7], [11.78, -0.51, 26.05], [4.05, -5.99, 46.83], [14.39, -7.98, 46.28], [4.92, -8.47, 44.12], [4.06, -5.99, 42.05], [14.39, -7.98, 41.25], [4.06, -5.99, 39.36], [14.39, -7.97, 38.57], [4.92, -8.47, 36.49], [4.06, -5.99, 34.4], [14.39, -7.98, 33.6], [4.06, -5.99, 31.71], [14.39, -7.97, 30.92], [4.91, -8.47, 28.83], [4.05, -5.99, 26.69], [14.38, -7.99, 26.04]], "largest_force_eV_per_A": 0.059}, "run_times": ["structure search with the learned potential PET-MAD and D3 (225 atoms): 266 s on 16 vCPUs (AMD EPYC).", "r²SCAN+rVV10 potentials and edges of a bulk crystal in our DFT code, 2 runs (5 to 10 atoms): 4 to 22 s each on 16 vCPUs (AMD EPYC).", "HSE06 band edges of a bulk crystal in our DFT code, 2 runs (5 to 10 atoms): 6 to 52 s each on 16 vCPUs (AMD EPYC).", "r²SCAN+rVV10 relaxation of a slab in our DFT code (225 atoms): 1,081 s on 60 vCPUs (Intel Xeon).", "r²SCAN+rVV10 single point of a slab in our DFT code (225 atoms): 855 s on 60 vCPUs (Intel Xeon).", "r²SCAN+rVV10 relaxation of a slab in our DFT code, 2 runs (105 to 120 atoms): 82 to 111 s each on 16 vCPUs (AMD EPYC, Intel Xeon).", "r²SCAN+rVV10 single point of a slab in our DFT code, 2 runs (105 to 120 atoms): 97 to 113 s each on 16 vCPUs (AMD EPYC, Intel Xeon).", "r²SCAN+rVV10 relaxation of a slab in our DFT code, with no result as it stopped with an error, 2 runs: 442 to 646 s each on 16 vCPUs (Intel Xeon).", "r²SCAN+rVV10 single point of a slab in our DFT code, with no result as it stopped with an error, 2 runs: 602 to 759 s each on 16 vCPUs (Intel Xeon)."]}